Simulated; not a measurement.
{"material": "P4/nmm WO₃(001) on I-43d Bi₄Ge₃O₁₂(100)", "family": "junctions of semiconductors and insulators", "design": {"substrate": "Bi4Ge3O12", "film": "WO3", "fit": 1}, "method": "One abrupt interface between two stoichiometric slabs in vacuum, at 0 K, with the film strained to the substrate. Indices are on the axes of each space group's standard setting. Each crystal was relaxed beforehand in r²SCAN+rVV10 in VASP. The learned potential PET-MAD ranked its faces and endings, and with D3 chose the arrangement, and but for magnetic metals and some other magnets set the film's thinning and inner displacements and each slab's far face, which DFT holds as they are. r²SCAN+rVV10 in our DFT code (PAW, 480 eV, dipole correction) relaxed up to 6 Å on each side of the interface, and the same atoms of each slab alone, for up to three pairs of endings. The values are those of the pair with the highest work of separation less the cost of its two cuts, which is the potential's less what the bare slabs gain in DFT. Band edges are those of the unstrained bulk crystals in HSE06, plus any spin–orbit shift from r²SCAN in VASP, lined up by the atoms' potentials in each slab's middle, and followed to the interface along any field there.", "check_against_measurements": {"summary": "The valence offsets were compared with published measurements on 103 pairs, whatever face was measured, and the conduction offsets on 40, many of them derived from measured gaps. They were 0.91 and 0.93 eV off (root mean square). Half of the valence offsets were within 0.38 eV, but 19 missed by over 1 eV, and the worst by 3.9 eV. Sorted afterwards, those with a face that is said to be made neutral by a partly filled plane, or with a warning of a field, did no better than predicting no change, and those with a gap of over 6 eV were about 1.2 eV off. The work and the dipole are unchecked. About a fifth of the library was added after this comparison: most of its magnets, ordered alloys and semimetals, every crystal of over 24 atoms, and those with Pr, Nd or a noble gas.", "properties": {"valence offset": {"bar": "missed, with a mean error in a change of 0.92 eV, against a bar of 0.35 and 1.76 for predicting no change", "least_change_taken_as_resolved": "0.95 eV"}, "conduction offset": {"bar": "missed, with a mean error in a change of 0.70 eV, against a bar of 0.35 and 1.42 for predicting no change", "least_change_taken_as_resolved": "0.95 eV"}}}, "warnings": ["Only those faces of Bi₄Ge₃O₁₂ that have small cells were tried, so it may have one of lower energy.", "Nothing tests how far the two crystals would react in time, or whether this interface could be grown. Other faces, endings or oxygen contents can give very different values."], "caution": "Some of these results are doubtful; see the notes after them.", "substrate": {"formula": "Bi4Ge3O12", "space_group": "I-43d", "lattice_lengths_A": [10.468, 10.468, 10.468], "face": "(100)", "cells_in_the_ending": 1, "outer_planes_before_relaxing": "O, Ge at 1.3 Å, O₂ at 1.7 Å, Bi₂O₂ at 2.1 Å (the cut goes through a plane of GeO₄, and leaves it partly filled, with O)", "on_the_relaxed_bare_face": "each element's outermost atom lies at a depth of 0.0 Å for O, 1.6 Å for Ge and 2.8 Å for Bi", "r2scan_rvv10_gap_without_spin_orbit_coupling_eV": 4.15, "spin_orbit_coupling_included": true, "bare_ionisation_energy_eV": 8.33}, "film": {"formula": "WO3", "space_group": "P4/nmm", "lattice_lengths_A": [5.302, 5.302, 3.92], "face": "(001)", "cells_in_the_ending": 1, "outer_planes_before_relaxing": "O, WO₄ at 2.0 Å, W at 2.3 Å (the cut goes through a plane of O₂, and leaves it partly filled, with O)", "on_the_relaxed_bare_face": "each element's outermost atom lies at a depth of 0.0 Å for O and 1.7 Å for W", "note": "The lattice lengths are the unstrained crystal's, and the bare levels the strained film's.", "r2scan_rvv10_gap_without_spin_orbit_coupling_eV": 0.94, "spin_orbit_coupling_included": true, "bare_ionisation_energy_eV": 8.69}, "fit": "4 cells of WO₃(001) on 1 of Bi₄Ge₃O₁₂(100), with [010] along [001], in 109.6 Å² and 325 atoms; the film is strained by −1.3% and −1.3% in the plane and +1.6% along its normal", "values": {"valence_offset_eV": -1.35, "work_of_separation_J_per_m2": 0.61, "shortest_distance_across_A": 1.86, "interface_dipole_eV": -0.99, "alignment": "staggered (type II), with the lower conduction edge in WO₃ and the higher valence edge in Bi₄Ge₃O₁₂"}, "standard_errors": {"valence_offset_eV": 0.2, "interface_dipole_eV": 0.2}, "definitions": {"valence_offset_eV": "The film's valence edge less the substrate's.", "work_of_separation_J_per_m2": "The energy to part the interface into two relaxed slabs, with the film still strained.", "shortest_distance_across_A": "The shortest distance between an atom of the substrate and one of the film.", "interface_dipole_eV": "How far joining raises the film's levels against the substrate's, from where a common vacuum level puts them.", "standard_errors": "Rough allowances for tied endings, a field in a slab, charge in r²SCAN's bands or a semimetal's gap on the k-mesh. They aren't statistical, and leave out the method's own error."}, "search": ["the learned potential PET-MAD, with D3's dispersion, relaxed 32 placings, and has a work of separation of 0.63 J/m² for this one", "Bi₄Ge₃O₁₂ ends, before relaxing and in one cell of its face, in O, Ge at 1.3 Å, O₂ at 1.7 Å, Bi₂O₂ at 2.1 Å (the cut goes through a plane of GeO₄, and leaves it partly filled, with O)", "WO₃ ends, before relaxing and in one cell of its face, in O, WO₄ at 2.0 Å, W at 2.3 Å (the cut goes through a plane of O₂, and leaves it partly filled, with O)"], "bonding": "shortest distance across 1.86 Å (O–Ge, the film's atom first); contacts within 1.17 times their covalent radii and 0.7 Å of both atoms' shortest: O–Ge 0.9 per nm² at 1.86 Å, W–O 0.9 per nm² at 1.93 Å", "structure": {"cell_A": [[10.468, 0.0, 0.0], [0.0, 10.468, 0.0], [0.0, 0.0, 60.48]], "symbols": "O Ge O O O O Bi Bi Ge O O O Bi Bi O O O O Ge Ge O O O O Bi Bi Ge O O O O Bi Bi O O O O Ge Ge O O O O Bi Bi Ge O O O O Bi Bi O O O O Ge Ge O O O O Bi Bi Ge O O O O Bi Bi O O O O Ge Ge O O O O Bi Bi Ge O O O O Bi Bi O O O O Ge Ge O O O O Bi Bi Ge O O O O Bi Bi O O O O Ge Ge O O O O Bi Bi Ge O O O Bi Bi O O O O Ge O O W O O O O W O O W O O O O W O O W O O O O W O O W O O O O W O O W O O O O W O O W O O O O W O O W O O O O W O O W O O O O W O O W O O O O W O O W O O O O W O O W O O O O W O O W O O O O W O O W O O O O W O O W O O O O W O O W O O O O W O O W O O O O W O O W O O O O W O O W O O O O W O O W O O O O W O O W O O O O W O O W O O O O W O O W O O O O W O O W O O O O W O O W O O O O W O", "substrate_atoms": 133, "positions_from_the_learned_potential_A": [[9.67, 2.54, 7.8], [9.35, 2.39, 9.39], [1.53, 1.19, 10.38], [3.26, 8.94, 9.94], [7.12, 9.29, 10.86], [8.3, 1.27, 10.18], [9.12, 9.41, 10.42], [6.04, 0.76, 10.44], [2.52, 10.26, 10.82], [10.04, 3.36, 10.69], [5.94, 2.96, 10.76], [9.26, 7.38, 11.07], [1.59, 3.17, 11.36], [3.13, 7.12, 11.43], [4.11, 5.18, 11.15], [1.28, 5.75, 11.42], [1.41, 9.27, 11.78], [3.94, 0.55, 11.64], [10.34, 6.53, 12.12], [5.18, 4.01, 11.9], [9.27, 10.02, 12.46], [6.51, 0.93, 12.55], [9.12, 5.56, 12.96], [6.5, 4.78, 12.82], [7.01, 6.95, 12.93], [8.54, 3.48, 12.92], [7.82, 0.04, 13.33], [0.58, 7.41, 13.49], [4.26, 3.14, 13.18], [0.4, 3.26, 13.27], [4.77, 7.24, 13.27], [4.32, 0.97, 13.72], [0.82, 9.57, 13.81], [2.17, 1.36, 13.8], [2.98, 9.21, 14.05], [7.2, 9.11, 14.21], [8.5, 1.34, 14.3], [3.91, 7.88, 14.67], [1.31, 2.62, 14.66], [7.11, 6.54, 15.06], [8.59, 3.93, 15.06], [2.21, 3.93, 15.4], [3.02, 6.54, 15.4], [4.36, 4.36, 15.53], [0.88, 6.11, 15.53], [7.85, 5.23, 15.96], [4.83, 8.59, 15.96], [0.4, 1.87, 15.96], [0.74, 8.25, 15.96], [4.49, 2.21, 15.96], [6.97, 8.73, 16.4], [8.73, 1.74, 16.4], [9.16, 10.07, 16.53], [6.54, 0.4, 16.53], [6.54, 4.49, 16.87], [9.16, 5.98, 16.87], [5.23, 1.31, 17.27], [0.0, 9.16, 17.27], [3.93, 4.49, 17.68], [1.31, 5.98, 17.68], [3.93, 0.4, 18.02], [1.31, 10.07, 18.02], [1.74, 1.74, 18.15], [3.49, 8.73, 18.15], [2.62, 5.23, 18.58], [5.98, 2.21, 18.58], [9.73, 8.25, 18.58], [5.64, 8.59, 18.58], [10.07, 1.87, 18.58], [9.59, 6.11, 19.01], [6.11, 4.36, 19.01], [7.45, 6.54, 19.15], [8.25, 3.93, 19.15], [1.87, 3.93, 19.49], [3.36, 6.54, 19.49], [9.16, 2.62, 19.89], [6.54, 7.85, 19.89], [1.87, 1.31, 20.29], [3.36, 9.16, 20.29], [7.45, 9.16, 20.63], [8.25, 1.31, 20.63], [9.59, 9.59, 20.77], [6.11, 0.88, 20.77], [2.62, 10.47, 21.2], [10.07, 3.36, 21.2], [5.64, 7.11, 21.2], [5.98, 3.02, 21.2], [9.73, 7.45, 21.2], [1.74, 3.49, 21.63], [3.49, 6.97, 21.63], [3.93, 4.83, 21.76], [1.31, 5.64, 21.76], [1.29, 9.74, 22.07], [3.9, 0.75, 22.12], [10.46, 6.55, 22.53], [5.22, 3.89, 22.5], [9.2, 9.93, 22.84], [6.49, 0.61, 22.91], [9.11, 5.66, 23.19], [6.46, 4.77, 23.33], [6.98, 6.95, 23.34], [8.83, 3.47, 23.33], [7.84, 0.08, 23.95], [0.61, 7.43, 23.92], [4.46, 3.01, 23.83], [0.54, 3.54, 23.84], [4.73, 7.1, 23.75], [4.29, 0.77, 24.26], [0.75, 9.68, 24.18], [2.12, 1.3, 24.5], [2.95, 9.19, 24.19], [7.66, 8.82, 24.53], [9.0, 1.4, 24.46], [3.87, 7.96, 25.06], [1.37, 2.73, 25.23], [6.79, 6.51, 25.47], [8.53, 3.93, 25.4], [2.56, 3.84, 25.92], [3.1, 6.65, 25.92], [4.49, 4.77, 25.49], [0.63, 6.2, 26.2], [7.65, 5.2, 26.31], [4.9, 9.03, 25.98], [0.28, 2.32, 26.51], [0.84, 8.27, 26.68], [6.97, 8.97, 26.53], [8.64, 1.87, 26.54], [9.29, 10.16, 26.65], [6.93, 0.49, 25.59], [6.27, 4.17, 26.78], [9.03, 6.03, 27.02], [10.36, 9.31, 27.69], [9.42, 8.53, 28.91], [4.02, 8.38, 52.68], [4.03, 8.38, 51.0], [2.83, 1.67, 50.7], [2.55, 9.57, 50.69], [5.21, 9.86, 50.7], [5.5, 1.96, 50.7], [1.41, 0.53, 50.26], [4.02, 8.38, 48.57], [1.41, 0.53, 48.55], [4.03, 8.38, 46.83], [2.84, 1.72, 46.53], [2.59, 9.56, 46.53], [5.2, 9.82, 46.53], [5.46, 1.96, 46.54], [1.41, 0.53, 46.24], [4.02, 8.38, 44.59], [1.41, 0.53, 44.49], [4.03, 8.38, 42.85], [2.84, 1.72, 42.55], [2.59, 9.56, 42.55], [5.2, 9.82, 42.55], [5.46, 1.96, 42.55], [1.41, 0.53, 42.25], [4.02, 8.38, 40.61], [1.41, 0.53, 40.51], [4.03, 8.38, 38.87], [2.84, 1.72, 38.57], [2.59, 9.56, 38.57], [5.2, 9.82, 38.57], [5.46, 1.96, 38.57], [1.41, 0.53, 38.27], [4.02, 8.38, 36.63], [1.41, 0.53, 36.53], [4.03, 8.38, 34.88], [2.84, 1.72, 34.58], [2.59, 9.56, 34.59], [5.2, 9.82, 34.58], [5.46, 1.96, 34.59], [1.42, 0.54, 34.23], [3.97, 8.44, 32.59], [1.48, 0.63, 32.48], [4.08, 8.36, 30.88], [2.79, 1.7, 30.31], [2.52, 9.51, 30.51], [5.09, 9.79, 30.34], [5.37, 1.97, 30.39], [1.3, 0.39, 30.31], [1.0, 0.03, 28.54], [9.26, 8.38, 52.68], [9.27, 8.38, 51.0], [8.07, 1.67, 50.7], [7.78, 9.57, 50.69], [10.44, 9.86, 50.7], [0.26, 1.96, 50.7], [6.65, 0.53, 50.26], [9.26, 8.38, 48.57], [6.64, 0.53, 48.55], [9.26, 8.38, 46.83], [8.07, 1.72, 46.53], [7.82, 9.56, 46.53], [10.44, 9.82, 46.53], [0.22, 1.96, 46.54], [6.65, 0.53, 46.24], [9.26, 8.38, 44.59], [6.64, 0.53, 44.49], [9.26, 8.38, 42.85], [8.07, 1.72, 42.55], [7.82, 9.56, 42.55], [10.44, 9.82, 42.55], [0.22, 1.96, 42.55], [6.65, 0.53, 42.25], [9.26, 8.38, 40.61], [6.64, 0.53, 40.51], [9.26, 8.38, 38.87], [8.07, 1.72, 38.57], [7.82, 9.56, 38.57], [10.44, 9.82, 38.57], [0.22, 1.96, 38.57], [6.65, 0.53, 38.27], [9.26, 8.38, 36.63], [6.64, 0.53, 36.53], [9.26, 8.38, 34.88], [8.07, 1.72, 34.58], [7.82, 9.56, 34.59], [10.44, 9.82, 34.58], [0.22, 1.96, 34.59], [6.65, 0.53, 34.24], [9.22, 8.35, 32.59], [6.57, 0.58, 32.5], [9.09, 8.33, 30.84], [8.09, 1.72, 30.45], [7.66, 9.51, 30.66], [10.34, 9.96, 30.86], [0.19, 2.04, 30.33], [6.63, 0.58, 30.19], [6.73, 0.46, 28.49], [4.02, 3.15, 52.68], [4.03, 3.15, 51.0], [2.83, 6.91, 50.7], [2.55, 4.33, 50.69], [5.21, 4.62, 50.7], [5.5, 7.19, 50.7], [1.41, 5.76, 50.26], [4.02, 3.14, 48.57], [1.41, 5.77, 48.55], [4.03, 3.15, 46.83], [2.84, 6.95, 46.53], [2.59, 4.33, 46.53], [5.2, 4.58, 46.53], [5.46, 7.19, 46.54], [1.41, 5.76, 46.24], [4.02, 3.15, 44.59], [1.41, 5.77, 44.49], [4.03, 3.15, 42.85], [2.84, 6.95, 42.55], [2.59, 4.33, 42.55], [5.2, 4.58, 42.55], [5.46, 7.19, 42.55], [1.41, 5.76, 42.25], [4.02, 3.15, 40.61], [1.41, 5.77, 40.51], [4.03, 3.15, 38.87], [2.84, 6.95, 38.57], [2.59, 4.33, 38.57], [5.2, 4.58, 38.57], [5.46, 7.19, 38.57], [1.41, 5.76, 38.27], [4.02, 3.15, 36.63], [1.41, 5.77, 36.53], [4.03, 3.15, 34.88], [2.84, 6.95, 34.58], [2.59, 4.33, 34.59], [5.2, 4.58, 34.58], [5.46, 7.19, 34.59], [1.42, 5.76, 34.24], [3.93, 3.09, 32.55], [1.48, 5.74, 32.5], [3.89, 3.11, 30.83], [2.93, 6.98, 30.29], [2.57, 4.32, 30.41], [5.14, 4.51, 30.36], [5.48, 7.19, 30.69], [1.38, 5.88, 30.19], [1.23, 5.88, 28.46], [9.26, 3.15, 52.68], [9.27, 3.15, 51.0], [8.07, 6.91, 50.7], [7.78, 4.33, 50.69], [10.44, 4.62, 50.7], [0.26, 7.19, 50.7], [6.65, 5.76, 50.26], [9.26, 3.14, 48.57], [6.64, 5.77, 48.55], [9.26, 3.15, 46.83], [8.07, 6.95, 46.53], [7.82, 4.33, 46.53], [10.44, 4.58, 46.53], [0.22, 7.19, 46.54], [6.65, 5.76, 46.24], [9.26, 3.15, 44.59], [6.64, 5.77, 44.49], [9.26, 3.15, 42.85], [8.07, 6.95, 42.55], [7.82, 4.33, 42.55], [10.44, 4.58, 42.55], [0.22, 7.19, 42.55], [6.65, 5.76, 42.25], [9.26, 3.15, 40.61], [6.64, 5.77, 40.51], [9.26, 3.15, 38.87], [8.07, 6.95, 38.57], [7.82, 4.33, 38.57], [10.44, 4.58, 38.57], [0.22, 7.19, 38.57], [6.65, 5.76, 38.27], [9.26, 3.15, 36.63], [6.64, 5.77, 36.53], [9.26, 3.15, 34.88], [8.07, 6.95, 34.58], [7.82, 4.33, 34.59], [10.44, 4.58, 34.58], [0.22, 7.19, 34.59], [6.65, 5.75, 34.24], [9.25, 3.15, 32.56], [6.64, 5.65, 32.5], [9.31, 3.18, 30.85], [8.1, 6.82, 30.64], [7.84, 4.23, 30.23], [10.39, 4.63, 30.52], [0.31, 7.25, 30.67], [6.6, 5.67, 30.2], [6.55, 6.09, 28.55]], "relaxed_positions_A": [[9.67, 2.54, 7.8], [9.35, 2.39, 9.39], [1.53, 1.19, 10.38], [3.26, 8.94, 9.94], [7.12, 9.29, 10.86], [8.3, 1.27, 10.18], [9.12, 9.41, 10.42], [6.04, 0.76, 10.44], [2.52, 10.26, 10.82], [10.04, 3.36, 10.69], [5.94, 2.96, 10.76], [9.26, 7.38, 11.07], [1.59, 3.17, 11.36], [3.13, 7.12, 11.43], [4.11, 5.18, 11.15], [1.28, 5.75, 11.42], [1.41, 9.27, 11.78], [3.94, 0.55, 11.64], [10.34, 6.53, 12.12], [5.18, 4.01, 11.9], [9.27, 10.02, 12.46], [6.51, 0.93, 12.55], [9.12, 5.56, 12.96], [6.5, 4.78, 12.82], [7.01, 6.95, 12.93], [8.54, 3.48, 12.92], [7.82, 0.04, 13.33], [0.58, 7.41, 13.49], [4.26, 3.14, 13.18], [0.4, 3.26, 13.27], [4.77, 7.24, 13.27], [4.32, 0.97, 13.72], [0.82, 9.57, 13.81], [2.17, 1.36, 13.8], [2.98, 9.21, 14.05], [7.2, 9.11, 14.21], [8.5, 1.34, 14.3], [3.91, 7.88, 14.67], [1.31, 2.62, 14.66], [7.11, 6.54, 15.06], [8.59, 3.93, 15.06], [2.21, 3.93, 15.4], [3.02, 6.54, 15.4], [4.36, 4.36, 15.53], [0.88, 6.11, 15.53], [7.85, 5.23, 15.96], [4.83, 8.59, 15.96], [0.4, 1.87, 15.96], [0.74, 8.25, 15.96], [4.49, 2.21, 15.96], [6.97, 8.73, 16.4], [8.73, 1.74, 16.4], [9.16, 10.07, 16.53], [6.54, 0.4, 16.53], [6.54, 4.49, 16.87], [9.16, 5.98, 16.87], [5.23, 1.31, 17.27], [0.0, 9.16, 17.27], [3.93, 4.49, 17.68], [1.31, 5.98, 17.68], [3.93, 0.4, 18.02], [1.31, 10.07, 18.02], [1.74, 1.74, 18.15], [3.49, 8.73, 18.15], [2.62, 5.23, 18.58], [5.98, 2.21, 18.58], [9.73, 8.25, 18.58], [5.64, 8.59, 18.58], [10.07, 1.87, 18.58], [9.59, 6.11, 19.01], [6.11, 4.36, 19.01], [7.45, 6.54, 19.15], [8.25, 3.93, 19.15], [1.87, 3.93, 19.49], [3.36, 6.54, 19.49], [9.16, 2.62, 19.89], [6.54, 7.85, 19.89], [1.87, 1.31, 20.29], [3.36, 9.16, 20.29], [7.45, 9.16, 20.63], [8.25, 1.31, 20.63], [9.59, 9.59, 20.77], [6.11, 0.88, 20.77], [2.62, 10.47, 21.2], [10.07, 3.36, 21.2], [5.64, 7.11, 21.2], [5.98, 3.02, 21.2], [9.73, 7.45, 21.2], [1.74, 3.49, 21.63], [3.49, 6.97, 21.63], [3.93, 4.83, 21.76], [1.31, 5.64, 21.76], [1.29, 9.72, 22.08], [3.89, 0.76, 22.13], [10.46, 6.54, 22.52], [5.22, 3.89, 22.49], [9.2, 9.94, 22.84], [6.49, 0.63, 22.93], [9.12, 5.65, 23.21], [6.45, 4.77, 23.34], [6.96, 6.93, 23.32], [8.84, 3.47, 23.33], [7.84, 0.08, 23.95], [0.59, 7.42, 23.94], [4.46, 3.01, 23.83], [0.53, 3.59, 23.91], [4.75, 7.1, 23.76], [4.28, 0.79, 24.24], [0.75, 9.72, 24.16], [2.09, 1.3, 24.45], [2.95, 9.19, 24.2], [7.64, 8.82, 24.5], [9.01, 1.38, 24.48], [3.86, 7.95, 25.05], [1.37, 2.73, 25.24], [6.79, 6.53, 25.46], [8.51, 3.91, 25.41], [2.6, 3.77, 25.95], [3.05, 6.63, 25.86], [4.5, 4.75, 25.48], [0.63, 6.21, 26.03], [7.65, 5.22, 26.29], [4.87, 8.96, 26.05], [0.3, 2.28, 26.53], [0.87, 8.23, 26.72], [6.95, 8.95, 26.5], [8.64, 1.87, 26.53], [9.28, 10.15, 26.68], [6.92, 0.49, 25.6], [6.27, 4.22, 26.82], [9.04, 6.06, 26.97], [10.35, 9.27, 27.68], [9.43, 8.52, 28.94], [4.02, 8.37, 52.6], [4.03, 8.37, 50.92], [2.83, 1.66, 50.61], [2.54, 9.56, 50.61], [5.2, 9.85, 50.61], [5.49, 1.95, 50.62], [1.41, 0.52, 50.17], [4.02, 8.37, 48.49], [1.4, 0.52, 48.46], [4.03, 8.37, 46.75], [2.83, 1.71, 46.45], [2.58, 9.55, 46.45], [5.2, 9.81, 46.45], [5.45, 1.95, 46.45], [1.41, 0.52, 46.15], [4.02, 8.37, 44.51], [1.4, 0.52, 44.41], [4.03, 8.37, 42.77], [2.83, 1.71, 42.47], [2.58, 9.55, 42.47], [5.2, 9.81, 42.47], [5.45, 1.95, 42.47], [1.41, 0.52, 42.17], [4.02, 8.37, 40.53], [1.4, 0.52, 40.43], [4.03, 8.37, 38.78], [2.83, 1.71, 38.48], [2.58, 9.55, 38.48], [5.2, 9.81, 38.48], [5.45, 1.95, 38.49], [1.41, 0.52, 38.19], [4.02, 8.37, 36.54], [1.4, 0.52, 36.44], [4.03, 8.37, 34.8], [2.83, 1.71, 34.5], [2.58, 9.55, 34.5], [5.2, 9.81, 34.5], [5.45, 1.95, 34.51], [1.41, 0.52, 34.21], [3.99, 8.4, 32.63], [1.47, 0.62, 32.46], [4.08, 8.36, 30.91], [2.8, 1.67, 30.3], [2.5, 9.48, 30.56], [5.06, 9.81, 30.39], [5.4, 1.98, 30.37], [1.28, 0.37, 30.3], [1.02, -0.02, 28.56], [9.25, 8.37, 52.6], [9.26, 8.37, 50.92], [8.06, 1.66, 50.61], [7.78, 9.56, 50.61], [10.44, 9.85, 50.61], [0.26, 1.95, 50.62], [6.64, 0.52, 50.17], [9.25, 8.37, 48.49], [6.64, 0.52, 48.46], [9.26, 8.37, 46.75], [8.07, 1.71, 46.45], [7.82, 9.55, 46.45], [10.43, 9.81, 46.45], [0.22, 1.95, 46.45], [6.64, 0.52, 46.15], [9.25, 8.37, 44.51], [6.64, 0.52, 44.41], [9.26, 8.37, 42.77], [8.07, 1.71, 42.47], [7.82, 9.55, 42.47], [10.43, 9.81, 42.47], [0.22, 1.95, 42.47], [6.64, 0.52, 42.17], [9.25, 8.37, 40.53], [6.64, 0.52, 40.43], [9.26, 8.37, 38.78], [8.07, 1.71, 38.48], [7.82, 9.55, 38.48], [10.43, 9.81, 38.48], [0.22, 1.95, 38.49], [6.64, 0.52, 38.19], [9.25, 8.37, 36.54], [6.64, 0.52, 36.44], [9.26, 8.37, 34.8], [8.07, 1.71, 34.5], [7.82, 9.55, 34.5], [10.43, 9.81, 34.5], [0.22, 1.95, 34.51], [6.64, 0.52, 34.2], [9.22, 8.34, 32.61], [6.58, 0.57, 32.46], [9.1, 8.3, 30.84], [8.11, 1.68, 30.42], [7.65, 9.47, 30.65], [10.31, 9.96, 30.88], [0.21, 2.03, 30.33], [6.64, 0.56, 30.18], [6.71, 0.42, 28.48], [4.02, 3.14, 52.6], [4.03, 3.14, 50.92], [2.83, 6.9, 50.61], [2.54, 4.32, 50.61], [5.2, 4.62, 50.61], [5.49, 7.18, 50.62], [1.41, 5.75, 50.17], [4.02, 3.14, 48.49], [1.4, 5.76, 48.46], [4.03, 3.14, 46.75], [2.83, 6.94, 46.45], [2.58, 4.32, 46.45], [5.2, 4.57, 46.45], [5.45, 7.18, 46.45], [1.41, 5.75, 46.15], [4.02, 3.14, 44.51], [1.4, 5.76, 44.41], [4.03, 3.14, 42.77], [2.83, 6.94, 42.47], [2.58, 4.32, 42.47], [5.2, 4.57, 42.47], [5.45, 7.18, 42.47], [1.41, 5.75, 42.17], [4.02, 3.14, 40.53], [1.4, 5.76, 40.43], [4.03, 3.14, 38.78], [2.83, 6.94, 38.48], [2.58, 4.32, 38.48], [5.2, 4.57, 38.48], [5.45, 7.18, 38.49], [1.41, 5.75, 38.19], [4.02, 3.14, 36.54], [1.4, 5.76, 36.44], [4.03, 3.14, 34.8], [2.83, 6.94, 34.5], [2.58, 4.32, 34.5], [5.2, 4.57, 34.5], [5.45, 7.18, 34.51], [1.41, 5.76, 34.19], [3.93, 3.09, 32.51], [1.48, 5.72, 32.46], [3.89, 3.08, 30.79], [2.95, 6.96, 30.3], [2.55, 4.3, 30.38], [5.11, 4.52, 30.31], [5.5, 7.22, 30.67], [1.39, 5.88, 30.17], [1.23, 5.89, 28.46], [9.25, 3.14, 52.6], [9.26, 3.14, 50.92], [8.06, 6.9, 50.61], [7.78, 4.32, 50.61], [10.44, 4.62, 50.61], [0.26, 7.18, 50.62], [6.64, 5.75, 50.17], [9.25, 3.14, 48.49], [6.64, 5.76, 48.46], [9.26, 3.14, 46.75], [8.07, 6.94, 46.45], [7.82, 4.32, 46.45], [10.43, 4.57, 46.45], [0.22, 7.18, 46.45], [6.64, 5.75, 46.15], [9.25, 3.14, 44.51], [6.64, 5.76, 44.41], [9.26, 3.14, 42.77], [8.07, 6.94, 42.47], [7.82, 4.32, 42.47], [10.43, 4.57, 42.47], [0.22, 7.18, 42.47], [6.64, 5.75, 42.17], [9.25, 3.14, 40.53], [6.64, 5.76, 40.43], [9.26, 3.14, 38.78], [8.07, 6.94, 38.48], [7.82, 4.32, 38.48], [10.43, 4.57, 38.48], [0.22, 7.18, 38.49], [6.64, 5.75, 38.19], [9.25, 3.14, 36.54], [6.64, 5.76, 36.44], [9.26, 3.14, 34.8], [8.07, 6.94, 34.5], [7.82, 4.32, 34.5], [10.43, 4.57, 34.5], [0.22, 7.18, 34.51], [6.65, 5.75, 34.19], [9.24, 3.14, 32.54], [6.62, 5.65, 32.46], [9.31, 3.17, 30.82], [8.12, 6.79, 30.65], [7.81, 4.21, 30.23], [10.38, 4.63, 30.5], [0.33, 7.26, 30.69], [6.59, 5.66, 30.18], [6.58, 6.1, 28.54]], "largest_force_eV_per_A": 0.11}, "notes_on_the_results": {"warnings": ["Bi₄Ge₃O₁₂'s bare levels, and so the dipole, are those of its partly filled plane, and may be far from a real surface's. So may the line-up, where the crystals hardly bond.", "WO₃'s bare levels, and so the dipole, are those of its partly filled plane, and may be far from a real surface's. So may the line-up, where the crystals hardly bond.", "In r²SCAN's narrower gaps the two crystals' bands overlap, so charge that passes between them may make the offsets too small.", "The joined cell has rearranged, moving an atom of O in Bi₄Ge₃O₁₂ by 1.5 Å, and another search could end elsewhere.", "Alone, the slab of Bi₄Ge₃O₁₂ has rearranged, moving an atom of O by 1.4 Å, much as in the joined cell. Its bare levels are that slab's, and the work is measured against it.", "In the joined cell, through much of the slab of WO₃, some distances between neighbours have changed by about 0.4 Å beyond any strain, so it may no longer have the structure that is named."]}, "run_times": ["structure search with the learned potential PET-MAD and D3 (325 atoms): 1,357 s on 16 vCPUs (AMD EPYC).", "r²SCAN+rVV10 potentials and edges of a bulk crystal in our DFT code, 2 runs (8 to 38 atoms): 8 to 28 s each on 16 vCPUs (AMD EPYC, Intel Xeon).", "HSE06 band edges of a bulk crystal in our DFT code (38 atoms): 45 s on 60 vCPUs (AMD EPYC).", "HSE06 band edges of a bulk crystal in our DFT code (8 atoms): 5 s on 16 vCPUs (AMD EPYC).", "r²SCAN+rVV10 relaxation of a slab in our DFT code, 3 runs (133 to 325 atoms): 184 to 2,526 s each on 16 vCPUs (AMD EPYC).", "r²SCAN+rVV10 single point of a slab in our DFT code, 3 runs (133 to 325 atoms): 97 to 540 s each on 16 vCPUs (AMD EPYC, Intel Xeon)."]}